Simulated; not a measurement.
{"material": "I-42d CdGeAs₂(110) on P2₁/c La₂Si₂O₇(001)", "family": "junctions of semiconductors and insulators", "design": {"substrate": "La2Si2O7", "film": "CdGeAs2", "fit": 1}, "method": "One abrupt interface between two stoichiometric slabs in vacuum, at 0 K, with the film strained to the substrate. Indices are on the axes of each space group's standard setting. Each crystal was relaxed beforehand in r²SCAN+rVV10 in VASP. The learned potential PET-MAD ranked its faces and endings, and with D3 chose the arrangement, and but for magnetic metals and some other magnets set the film's thinning and inner displacements and each slab's far face, which DFT holds as they are. r²SCAN+rVV10 in our DFT code (PAW, 480 eV, dipole correction) relaxed up to 6 Å on each side of the interface, and the same atoms of each slab alone, for up to three pairs of endings. The values are those of the pair with the highest work of separation less the cost of its two cuts, which is the potential's less what the bare slabs gain in DFT. Band edges are those of the unstrained bulk crystals in HSE06, plus any spin–orbit shift from r²SCAN in VASP, lined up by the atoms' potentials in each slab's middle, and followed to the interface along any field there.", "check_against_measurements": {"summary": "The valence offsets were compared with published measurements on 103 pairs, whatever face was measured, and the conduction offsets on 40, many of them derived from measured gaps. They were 0.91 and 0.93 eV off (root mean square). Half of the valence offsets were within 0.38 eV, but 19 missed by over 1 eV, and the worst by 3.9 eV. Sorted afterwards, those with a face that is said to be made neutral by a partly filled plane, or with a warning of a field, did no better than predicting no change, and those with a gap of over 6 eV were about 1.2 eV off. The work and the dipole are unchecked. About a fifth of the library was added after this comparison: most of its magnets, ordered alloys and semimetals, every crystal of over 24 atoms, and those with Pr, Nd or a noble gas.", "properties": {"valence offset": {"bar": "missed, with a mean error in a change of 0.92 eV, against a bar of 0.35 and 1.76 for predicting no change", "least_change_taken_as_resolved": "0.95 eV"}, "conduction offset": {"bar": "missed, with a mean error in a change of 0.70 eV, against a bar of 0.35 and 1.42 for predicting no change", "least_change_taken_as_resolved": "0.95 eV"}}}, "known_limit": "Our DFT code often warns that a k-mesh, which is shifted off Γ, lacks the crystal's symmetry. For 107 bulk crystals with that warning, the HSE06 gaps were within 0.1 eV of VASP's. Its effect on the slabs is untested.", "warnings": ["Only those faces of La₂Si₂O₇ that have small cells were tried, so it may have one of lower energy.", "Nothing tests how far the two crystals would react in time, or whether this interface could be grown. Other faces, endings or oxygen contents can give very different values."], "caution": "Some of these results are doubtful; see the notes after them.", "substrate": {"formula": "La2Si2O7", "space_group": "P2_1/c", "lattice_lengths_A": [5.424, 8.746, 14.177], "face": "(001)", "cells_in_the_ending": 1, "outer_planes_before_relaxing": "LaO₂, SiO at 0.9 Å, LaO₂ at 2.1 Å, O₂ at 2.4 Å", "on_the_relaxed_bare_face": "each element's outermost atom lies at a depth of 0.0 Å for O, 0.7 Å for La and 0.7 Å for Si", "hse06_gap_eV": 6.95, "r2scan_rvv10_gap_without_spin_orbit_coupling_eV": 5.57, "spin_orbit_coupling_included": true, "bare_ionisation_energy_eV": 7.99, "bare_electron_affinity_eV": 1.05}, "film": {"formula": "CdGeAs2", "space_group": "I-42d", "lattice_lengths_A": [5.96, 5.96, 11.266], "face": "(110)", "cells_in_the_ending": 1, "outer_planes_before_relaxing": "CdGeAs₂, CdGeAs₂ at 2.2 Å", "on_the_relaxed_bare_face": "each element's outermost atom lies at a depth of 0.0 Å for As, 0.8 Å for Cd and 0.9 Å for Ge", "note": "The lattice lengths are the unstrained crystal's, and the bare levels the strained film's.", "hse06_gap_eV": 0.45, "r2scan_rvv10_gap_without_spin_orbit_coupling_eV": 0.15, "spin_orbit_coupling_included": true, "bare_ionisation_energy_eV": 5.1, "bare_electron_affinity_eV": 4.65}, "fit": "2 cells of CdGeAs₂(110) on 2 of La₂Si₂O₇(001), with [1-10] along [010], in 94.9 Å² and 220 atoms; the film is strained by +3.8% and −3.7% in the plane and +0.5% along its normal", "values": {"valence_offset_eV": 3.33, "conduction_offset_eV": -3.17, "work_of_separation_J_per_m2": 0.63, "shortest_distance_across_A": 1.89, "interface_dipole_eV": 0.44, "alignment": "straddling (type I), with the lower conduction edge in CdGeAs₂ and the higher valence edge in CdGeAs₂"}, "standard_errors": {"work_of_separation_J_per_m2": 0.05, "valence_offset_eV": 0.35, "conduction_offset_eV": 0.35, "interface_dipole_eV": 0.39, "shortest_distance_across_A": 0.01}, "definitions": {"valence_offset_eV": "The film's valence edge less the substrate's.", "conduction_offset_eV": "The film's conduction edge less the substrate's.", "work_of_separation_J_per_m2": "The energy to part the interface into two relaxed slabs, with the film still strained.", "shortest_distance_across_A": "The shortest distance between an atom of the substrate and one of the film.", "interface_dipole_eV": "How far joining raises the film's levels against the substrate's, from where a common vacuum level puts them.", "standard_errors": "Rough allowances for tied endings, a field in a slab, charge in r²SCAN's bands or a semimetal's gap on the k-mesh. They aren't statistical, and leave out the method's own error."}, "search": ["the learned potential PET-MAD, with D3's dispersion, relaxed 64 placings of 2 pairs of endings, and has a work of separation of 0.68 J/m² for this one", "La₂Si₂O₇ ends, before relaxing and in one cell of its face, in LaO₂, SiO at 0.9 Å, LaO₂ at 2.1 Å, O₂ at 2.4 Å", "CdGeAs₂ ends, before relaxing and in one cell of its face, in CdGeAs₂, CdGeAs₂ at 2.2 Å"], "other_endings": ["in the same DFT with La₂Si₂O₇ ending in LaO, O at 0.4 Å, SiO at 1.2 Å, LaO₂ at 2.4 Å, which ranks 0.02 J/m² behind: valence offset +2.62 eV, conduction offset −3.87 eV, dipole +1.22 eV and work of separation 0.74 J/m², with a bare ionisation energy of 6.51 eV for La₂Si₂O₇ and Ge–O nearest across (its joined cell's furthest atom, of O, moved 0.81 Å)", "another pair of endings ties with the first, in this ranking or in the potential's alone, so its values could have come first"], "bonding": "shortest distance across 1.89 Å (Ge–O, the film's atom first); contacts within 1.17 times their covalent radii and 0.7 Å of both atoms' shortest: Ge–O 1.1 per nm² at 1.89 Å, Cd–O 1.1 per nm² at 2.25 Å, As–La 2.1 per nm² at 3.11–3.19 Å", "structure": {"cell_A": [[0.0, 8.746, 0.0], [-10.849, 0.0, 0.0], [0.0, 0.0, 57.6]], "symbols": "O O La Si O O La O O O Si Si O O O La O O Si La O O O O La Si O O La O O O Si Si O O O La O O Si La O O O O La Si O O La O O O Si Si O O O La O O Si La O O O O La Si O O La O O O Si Si O O O La O O Si La O O O O La Si O O La O O O Si Si O O O La O O Si La O O O O La Si O O La O O O Si Si O O O La O O Si La O O As Cd Ge As As Cd Ge As As Cd Ge As As Cd Ge As As Cd Ge As As Cd Ge As As Cd Ge As As Cd Ge As As Cd Ge As As Cd Ge As As Cd Ge As As Cd Ge As As Cd Ge As As Cd Ge As As Cd Ge As As Cd Ge As As Cd Ge As As Cd Ge As As Cd Ge As As Cd Ge As As Cd Ge As As Cd Ge As", "substrate_atoms": 132, "positions_from_the_learned_potential_A": [[-4.88, 3.92, 7.76], [-1.93, 3.25, 7.14], [-3.74, 2.15, 7.68], [-1.02, 4.22, 8.08], [-1.37, 5.78, 8.12], [-4.18, 6.98, 9.29], [-1.11, 7.54, 9.38], [-5.33, 1.23, 9.35], [-1.27, 3.62, 9.63], [-2.48, 1.24, 9.59], [-1.14, 2.06, 10.05], [-3.95, 6.64, 10.83], [-2.57, 7.35, 11.34], [-4.01, 5.08, 11.3], [-5.2, 7.45, 11.56], [-3.96, 0.93, 11.6], [-0.9, 1.91, 11.64], [-3.46, 2.87, 12.73], [-3.85, 4.43, 12.79], [-1.22, 7.08, 13.48], [-2.62, 5.11, 13.61], [-5.21, 4.67, 13.67], [-2.7, 0.29, 13.77], [-5.29, 0.74, 13.84], [-1.26, 2.7, 13.96], [-4.05, 0.06, 14.65], [-4.44, 7.25, 14.71], [-1.64, 6.43, 15.78], [-3.93, 5.32, 15.83], [-2.65, 3.1, 15.97], [-3.88, 0.69, 16.14], [-5.24, 3.02, 16.23], [-3.88, 2.23, 16.65], [-1.36, 6.52, 17.36], [-5.42, 5.73, 17.79], [-1.35, 8.06, 17.87], [-2.58, 5.65, 18.04], [-1.31, 3.43, 18.18], [-3.59, 2.32, 18.23], [-0.79, 1.5, 19.3], [-1.18, 8.68, 19.36], [-3.98, 6.04, 20.05], [-5.38, 8.01, 20.18], [-2.54, 8.45, 20.24], [-0.03, 4.08, 20.34], [-2.62, 3.64, 20.4], [-4.01, 1.67, 20.53], [-1.38, 4.3, 21.23], [-1.75, 5.86, 21.3], [-4.34, 6.68, 22.42], [-1.28, 7.83, 22.37], [-5.5, 1.26, 22.45], [-1.2, 3.67, 22.73], [-2.7, 1.46, 22.64], [-1.3, 2.1, 23.18], [-4.06, 6.79, 23.99], [-2.81, 7.81, 24.35], [-3.47, 5.44, 24.71], [-5.36, 7.52, 24.65], [-4.15, 1.21, 24.65], [-1.09, 1.7, 24.71], [-3.73, 3.03, 25.79], [-4.2, 4.53, 25.92], [-1.6, 6.63, 26.21], [-3.5, 5.33, 27.24], [-5.75, 4.87, 25.8], [-10.3, 3.92, 7.76], [-7.35, 3.25, 7.14], [-9.16, 2.15, 7.68], [-6.44, 4.22, 8.08], [-6.8, 5.78, 8.12], [-9.6, 6.98, 9.29], [-6.53, 7.54, 9.38], [-10.75, 1.23, 9.35], [-6.7, 3.62, 9.63], [-7.91, 1.24, 9.59], [-6.56, 2.06, 10.05], [-9.38, 6.64, 10.83], [-8.0, 7.35, 11.34], [-9.43, 5.08, 11.3], [-10.63, 7.45, 11.56], [-9.38, 0.93, 11.6], [-6.32, 1.91, 11.64], [-8.88, 2.87, 12.73], [-9.27, 4.43, 12.79], [-6.65, 7.08, 13.48], [-8.04, 5.11, 13.61], [-10.63, 4.67, 13.67], [-8.12, 0.29, 13.77], [-10.71, 0.74, 13.84], [-6.68, 2.7, 13.96], [-9.48, 0.06, 14.65], [-9.87, 7.25, 14.71], [-7.07, 6.43, 15.78], [-9.35, 5.32, 15.83], [-8.08, 3.1, 15.97], [-9.31, 0.69, 16.14], [-10.67, 3.02, 16.23], [-9.3, 2.23, 16.65], [-6.78, 6.52, 17.36], [-10.84, 5.73, 17.79], [-6.78, 8.06, 17.87], [-8.01, 5.65, 18.04], [-6.73, 3.43, 18.18], [-9.02, 2.32, 18.23], [-6.22, 1.5, 19.3], [-6.61, 8.68, 19.36], [-9.41, 6.04, 20.05], [-10.8, 8.01, 20.18], [-7.96, 8.45, 20.24], [-5.46, 4.08, 20.34], [-8.05, 3.64, 20.4], [-9.44, 1.67, 20.53], [-6.81, 4.29, 21.24], [-7.17, 5.86, 21.31], [-9.75, 6.74, 22.35], [-6.72, 7.81, 22.41], [-0.06, 1.28, 22.44], [-6.65, 3.64, 22.72], [-8.13, 1.38, 22.71], [-6.74, 2.09, 23.2], [-9.54, 6.64, 23.94], [-8.27, 7.58, 24.41], [-9.22, 5.15, 24.47], [-0.01, 7.39, 24.57], [-9.62, 1.07, 24.71], [-6.48, 1.76, 24.74], [-9.39, 2.89, 25.85], [-9.67, 4.45, 25.92], [-7.01, 6.56, 26.28], [-8.71, 5.21, 27.0], [-0.36, 4.89, 26.19], [-5.55, 2.97, 50.46], [-4.44, 5.25, 49.63], [-9.86, 5.5, 49.57], [-5.57, 7.74, 50.05], [-8.01, 5.44, 48.04], [-1.19, 7.5, 47.99], [-1.31, 3.16, 47.92], [-2.61, 5.24, 47.74], [-5.34, 7.41, 45.9], [-9.4, 5.33, 45.77], [-3.99, 5.37, 45.76], [-5.3, 3.29, 45.67], [-2.58, 5.48, 43.79], [-1.26, 3.15, 43.65], [-1.27, 7.54, 43.66], [-8.03, 5.22, 43.54], [-5.31, 3.03, 41.66], [-3.97, 5.34, 41.55], [-9.4, 5.35, 41.54], [-5.29, 7.67, 41.41], [-8.0, 5.48, 39.55], [-1.26, 7.53, 39.41], [-1.27, 3.17, 39.42], [-2.6, 5.22, 39.3], [-5.31, 7.4, 37.43], [-9.4, 5.34, 37.32], [-3.98, 5.35, 37.3], [-5.29, 3.3, 37.18], [-2.58, 5.48, 35.32], [-1.26, 3.15, 35.18], [-1.27, 7.54, 35.19], [-8.03, 5.22, 35.06], [-5.23, 3.04, 33.23], [-3.89, 5.38, 33.01], [-9.43, 5.36, 33.09], [-5.31, 7.64, 32.94], [-8.02, 5.45, 31.14], [-1.17, 7.5, 30.71], [-1.29, 3.18, 30.92], [-2.61, 5.25, 30.7], [-5.44, 7.39, 28.89], [-4.43, 1.23, 29.29], [-4.31, 5.12, 28.93], [-5.81, 3.28, 28.52], [-0.13, 7.35, 50.46], [-9.86, 0.88, 49.63], [-4.44, 1.13, 49.57], [-0.14, 3.37, 50.05], [-2.59, 1.06, 48.04], [-6.62, 3.12, 47.99], [-6.73, 7.54, 47.92], [-8.03, 0.87, 47.74], [-10.77, 3.04, 45.9], [-3.97, 0.96, 45.77], [-9.41, 1.0, 45.76], [-10.73, 7.67, 45.67], [-8.0, 1.11, 43.79], [-6.69, 7.53, 43.65], [-6.69, 3.17, 43.66], [-2.6, 0.84, 43.54], [-10.74, 7.4, 41.66], [-9.4, 0.97, 41.55], [-3.98, 0.98, 41.54], [-10.72, 3.3, 41.41], [-2.58, 1.11, 39.55], [-6.69, 3.15, 39.41], [-6.69, 7.54, 39.42], [-8.03, 0.84, 39.3], [-10.74, 3.03, 37.43], [-3.97, 0.97, 37.32], [-9.4, 0.98, 37.3], [-10.72, 7.67, 37.18], [-8.0, 1.11, 35.32], [-6.69, 7.53, 35.18], [-6.69, 3.17, 35.19], [-2.6, 0.84, 35.06], [-10.79, 7.41, 33.13], [-9.46, 0.98, 33.14], [-3.96, 0.94, 33.07], [-10.76, 3.31, 32.94], [-2.55, 1.06, 31.09], [-6.56, 3.22, 31.0], [-6.73, 7.52, 30.94], [-7.98, 0.89, 30.93], [-0.14, 2.92, 28.79], [-9.58, 5.23, 29.07], [-9.76, 0.94, 29.38], [-10.56, 7.74, 28.37]], "relaxed_positions_A": [[-4.88, 3.92, 7.76], [-1.93, 3.25, 7.14], [-3.74, 2.15, 7.68], [-1.02, 4.22, 8.08], [-1.37, 5.78, 8.12], [-4.18, 6.98, 9.29], [-1.11, 7.54, 9.38], [-5.33, 1.23, 9.35], [-1.27, 3.62, 9.63], [-2.48, 1.24, 9.59], [-1.14, 2.06, 10.05], [-3.95, 6.64, 10.83], [-2.57, 7.35, 11.34], [-4.01, 5.08, 11.3], [-5.2, 7.45, 11.56], [-3.96, 0.93, 11.6], [-0.9, 1.91, 11.64], [-3.46, 2.87, 12.73], [-3.85, 4.43, 12.79], [-1.22, 7.08, 13.48], [-2.62, 5.11, 13.61], [-5.21, 4.67, 13.67], [-2.7, 0.29, 13.77], [-5.29, 0.74, 13.84], [-1.26, 2.7, 13.96], [-4.05, 0.06, 14.65], [-4.44, 7.25, 14.71], [-1.64, 6.43, 15.78], [-3.93, 5.32, 15.83], [-2.65, 3.1, 15.97], [-3.88, 0.69, 16.14], [-5.24, 3.02, 16.23], [-3.88, 2.23, 16.65], [-1.36, 6.52, 17.36], [-5.42, 5.73, 17.79], [-1.35, 8.06, 17.87], [-2.58, 5.65, 18.04], [-1.31, 3.43, 18.18], [-3.59, 2.32, 18.23], [-0.79, 1.5, 19.3], [-1.18, 8.68, 19.36], [-3.98, 6.04, 20.05], [-5.38, 8.01, 20.18], [-2.54, 8.45, 20.24], [-0.03, 4.08, 20.34], [-2.62, 3.64, 20.4], [-4.01, 1.67, 20.53], [-1.39, 4.3, 21.23], [-1.76, 5.87, 21.31], [-4.37, 6.67, 22.43], [-1.27, 7.84, 22.37], [-5.49, 1.27, 22.46], [-1.21, 3.68, 22.74], [-2.69, 1.45, 22.66], [-1.3, 2.11, 23.19], [-4.07, 6.77, 24.0], [-2.81, 7.77, 24.35], [-3.52, 5.4, 24.73], [-5.36, 7.51, 24.67], [-4.14, 1.2, 24.65], [-1.08, 1.73, 24.72], [-3.75, 3.01, 25.83], [-4.22, 4.51, 25.96], [-1.61, 6.57, 26.19], [-3.5, 5.29, 27.27], [-5.77, 4.86, 25.88], [-10.3, 3.92, 7.76], [-7.35, 3.25, 7.14], [-9.16, 2.15, 7.68], [-6.44, 4.22, 8.08], [-6.8, 5.78, 8.12], [-9.6, 6.98, 9.29], [-6.53, 7.54, 9.38], [-10.75, 1.23, 9.35], [-6.7, 3.62, 9.63], [-7.91, 1.24, 9.59], [-6.56, 2.06, 10.05], [-9.38, 6.64, 10.83], [-8.0, 7.35, 11.34], [-9.43, 5.08, 11.3], [-10.63, 7.45, 11.56], [-9.38, 0.93, 11.6], [-6.32, 1.91, 11.64], [-8.88, 2.87, 12.73], [-9.27, 4.43, 12.79], [-6.65, 7.08, 13.48], [-8.04, 5.11, 13.61], [-10.63, 4.67, 13.67], [-8.12, 0.29, 13.77], [-10.71, 0.74, 13.84], [-6.68, 2.7, 13.96], [-9.48, 0.06, 14.65], [-9.87, 7.25, 14.71], [-7.07, 6.43, 15.78], [-9.35, 5.32, 15.83], [-8.08, 3.1, 15.97], [-9.31, 0.69, 16.14], [-10.67, 3.02, 16.23], [-9.3, 2.23, 16.65], [-6.78, 6.52, 17.36], [-10.84, 5.73, 17.79], [-6.78, 8.06, 17.87], [-8.01, 5.65, 18.04], [-6.73, 3.43, 18.18], [-9.02, 2.32, 18.23], [-6.22, 1.5, 19.3], [-6.61, 8.68, 19.36], [-9.41, 6.04, 20.05], [-10.8, 8.01, 20.18], [-7.96, 8.45, 20.24], [-5.46, 4.08, 20.34], [-8.05, 3.64, 20.4], [-9.44, 1.67, 20.53], [-6.81, 4.29, 21.24], [-7.18, 5.86, 21.32], [-9.77, 6.74, 22.36], [-6.71, 7.82, 22.4], [-0.06, 1.29, 22.45], [-6.65, 3.65, 22.73], [-8.12, 1.39, 22.72], [-6.73, 2.09, 23.21], [-9.54, 6.64, 23.94], [-8.27, 7.59, 24.4], [-9.23, 5.15, 24.49], [-0.0, 7.39, 24.6], [-9.62, 1.1, 24.69], [-6.46, 1.76, 24.75], [-9.33, 2.89, 25.89], [-9.65, 4.45, 25.94], [-7.03, 6.56, 26.28], [-8.73, 5.24, 27.03], [-0.35, 4.84, 26.2], [-5.56, 2.96, 50.5], [-4.45, 5.24, 49.67], [-9.87, 5.49, 49.61], [-5.58, 7.73, 50.09], [-8.02, 5.42, 48.08], [-1.21, 7.49, 48.03], [-1.32, 3.15, 47.96], [-2.62, 5.23, 47.79], [-5.35, 7.4, 45.94], [-9.41, 5.32, 45.81], [-4.0, 5.36, 45.8], [-5.32, 3.28, 45.71], [-2.59, 5.47, 43.83], [-1.27, 3.14, 43.69], [-1.28, 7.53, 43.7], [-8.04, 5.21, 43.58], [-5.33, 3.02, 41.7], [-3.99, 5.33, 41.59], [-9.41, 5.34, 41.58], [-5.31, 7.66, 41.45], [-8.02, 5.47, 39.59], [-1.27, 7.52, 39.46], [-1.28, 3.16, 39.47], [-2.61, 5.21, 39.34], [-5.33, 7.39, 37.47], [-9.41, 5.33, 37.36], [-3.99, 5.34, 37.34], [-5.31, 3.28, 37.22], [-2.59, 5.47, 35.36], [-1.27, 3.14, 35.22], [-1.28, 7.53, 35.23], [-8.04, 5.21, 35.11], [-5.25, 3.03, 33.27], [-3.93, 5.38, 33.06], [-9.43, 5.36, 33.12], [-5.34, 7.65, 32.96], [-8.03, 5.44, 31.15], [-1.22, 7.5, 30.8], [-1.29, 3.17, 30.95], [-2.63, 5.22, 30.73], [-5.42, 7.39, 28.91], [-4.44, 1.25, 29.32], [-4.33, 5.11, 28.96], [-5.84, 3.28, 28.57], [-0.14, 7.34, 50.5], [-9.88, 0.87, 49.67], [-4.45, 1.12, 49.61], [-0.15, 3.36, 50.09], [-2.6, 1.05, 48.08], [-6.63, 3.11, 48.03], [-6.74, 7.53, 47.96], [-8.05, 0.86, 47.79], [-10.78, 3.03, 45.94], [-3.99, 0.95, 45.81], [-9.43, 0.99, 45.8], [-10.74, 7.66, 45.71], [-8.02, 1.1, 43.83], [-6.7, 7.52, 43.69], [-6.7, 3.16, 43.7], [-2.61, 0.83, 43.58], [-10.75, 7.39, 41.7], [-9.41, 0.96, 41.59], [-3.99, 0.97, 41.58], [-10.73, 3.28, 41.45], [-2.59, 1.1, 39.59], [-6.7, 3.14, 39.46], [-6.7, 7.53, 39.47], [-8.04, 0.83, 39.34], [-10.75, 3.02, 37.47], [-3.99, 0.96, 37.36], [-9.41, 0.97, 37.34], [-10.73, 7.66, 37.22], [-8.02, 1.1, 35.36], [-6.7, 7.52, 35.22], [-6.7, 3.16, 35.23], [-2.61, 0.83, 35.11], [-10.8, 7.39, 33.18], [-9.49, 0.98, 33.17], [-3.98, 0.93, 33.12], [-10.77, 3.32, 32.97], [-2.57, 1.07, 31.14], [-6.59, 3.19, 31.05], [-6.74, 7.51, 30.96], [-8.02, 0.87, 30.94], [-0.19, 2.91, 28.81], [-9.64, 5.22, 29.09], [-9.8, 0.92, 29.39], [-10.68, 7.72, 28.48]], "largest_force_eV_per_A": 0.054}, "notes_on_the_results": {"warnings": ["Alone, the slab of La₂Si₂O₇ has rearranged, moving an atom of La by 2.6 Å. Its bare levels are that slab's, and the work is measured against it."]}, "run_times": ["structure search with the learned potential PET-MAD and D3 (220 atoms): 856 s on 16 vCPUs (AMD EPYC).", "r²SCAN+rVV10 potentials and edges of a bulk crystal in our DFT code, 2 runs (8 to 44 atoms): 8 to 11 s each on 16 vCPUs (AMD EPYC).", "HSE06 band edges of a bulk crystal in our DFT code (44 atoms): 19 s on 60 vCPUs (AMD EPYC).", "HSE06 band edges of a bulk crystal in our DFT code (8 atoms): 21 s on 16 vCPUs (AMD EPYC).", "r²SCAN+rVV10 relaxation of a slab in our DFT code, 5 runs (88 to 220 atoms): 169 to 1,284 s each on 16 vCPUs (Intel Xeon).", "r²SCAN+rVV10 single point of a slab in our DFT code, 5 runs (88 to 220 atoms): 107 to 1,269 s each on 16 vCPUs (Intel Xeon)."]}